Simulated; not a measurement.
{"series": "Diffusion of H as an interstitial, at charge 0, along grain boundaries of Si (diamond)", "what_changes": "the boundary", "about": "These values are gathered from the members' own records, and the series may have further members that aren't given here. A pair of members is compared in the methods that have both. The methods disagree on it if two put it in opposite orders, each by more than any stated margin, and it's otherwise too close to tell if one is within that margin. Signs are counted likewise. A percentage is null where the mean size is within the margin. Agreement between methods doesn't show that they're right.", "quantities": [{"quantity": "migration barrier in the easiest direction, in eV", "methods_and_checks": ["r²SCAN forms and saddles in the DFT code, from a learned potential's search, with the other methods as single points on those structures, scaled to their own lattices. They're at 0 K, with one defect in a small periodic cell. Each migration barrier counts from the lowest state in its own cell, so a boundary that binds the mover can have a higher one than the crystal and still carry more. A migration barrier leaves out the cost of forming the defect. A charged cell has no correction for its images. DD-PBE0 is a dielectric-dependent hybrid, whose share of exact exchange, 0.085, is one over r²SCAN's electronic permittivity of the host. Too few measurements could be compared to pass or fail our migration barriers in semiconductors. The mean error of r²SCAN was 1.39 eV for 5 activation energies of guests in polycrystalline Si, two of them of one guest (51% of their size, with 4 of ours too low). A dopant's measured one includes the cost of forming the defect that carries it, which a migration barrier doesn't. Counted instead from the dopant on its site, as we did only afterwards, As's two values are 30 and 33% too low."], "members": [{"member": "Σ3 (111)[1-10] symmetric tilt boundary", "note": "For H as an interstitial, at the boundary: in r²SCAN, HSE06, DD-PBE0 and PBEsol, its lowest form has a filled level above the crystal's conduction edge, so the defect's own charge there may not be the cell's. For H as an interstitial, at the boundary: in DD-PBE0, the program doubts its electronic state at its lowest form. For H as an interstitial, at the boundary: in r²SCAN, HSE06, DD-PBE0 and PBEsol, its highest point along [1-10] has a filled level above the crystal's conduction edge, so the defect's own charge there may not be the cell's.", "r²SCAN": 0.31, "HSE06": 0.31, "DD-PBE0": 0.27, "PBEsol": 0.19}, {"member": "Σ9 (221)[1-10] symmetric tilt boundary", "note": "For H as an interstitial, at the boundary: in r²SCAN, HSE06, DD-PBE0 and PBEsol, its highest point along [1-10] has a filled level above the crystal's conduction edge, so the defect's own charge there may not be the cell's.", "r²SCAN": 0.34, "HSE06": 0.35, "DD-PBE0": 0.31, "PBEsol": 0.22}, {"member": "Σ19 (331)[1-10] symmetric tilt boundary", "note": "For H as an interstitial, at the boundary: in PBEsol, its lowest form has a filled level above the crystal's conduction edge, so the defect's own charge there may not be the cell's. For H as an interstitial, at the boundary: in r²SCAN, HSE06, DD-PBE0 and PBEsol, its highest point along [1-10] has a filled level above the crystal's conduction edge, so the defect's own charge there may not be the cell's. For H as an interstitial, at the boundary: in DD-PBE0, the program doubts its electronic state at its highest point along [1-10].", "r²SCAN": 0.52, "HSE06": 0.54, "DD-PBE0": 0.49, "PBEsol": 0.29}, {"member": "Σ5 (310)[001] symmetric tilt boundary", "note": "For H as an interstitial, at the boundary: in r²SCAN and PBEsol, its lowest form has a filled level above the crystal's conduction edge, so the defect's own charge there may not be the cell's. For H as an interstitial, at the boundary: in PBEsol, its highest point along [1-30] has a filled level above the crystal's conduction edge, so the defect's own charge there may not be the cell's.", "r²SCAN": 0.56, "HSE06": 0.55, "DD-PBE0": 0.55, "PBEsol": 0.57}, {"member": "Σ5 (210)[001] symmetric tilt boundary", "note": "For H as an interstitial, at the boundary: in PBEsol, its lowest form has a filled level above the crystal's conduction edge, so the defect's own charge there may not be the cell's.", "r²SCAN": 0.38, "HSE06": 0.35, "DD-PBE0": 0.35, "PBEsol": 0.27}, {"member": "Σ3 (112)[1-10] symmetric tilt boundary", "note": "For H as an interstitial, at the boundary: in PBEsol, its highest point along [1-10] has a filled level above the crystal's conduction edge, so the defect's own charge there may not be the cell's.", "r²SCAN": 0.85, "HSE06": 0.84, "DD-PBE0": 0.74, "PBEsol": 0.52}, {"member": "Σ11 (113)[1-10] symmetric tilt boundary", "r²SCAN": 0.83, "HSE06": 0.82, "DD-PBE0": 0.72, "PBEsol": 0.56}, {"member": "Σ13 (510)[001] symmetric tilt boundary", "r²SCAN": 0.65, "HSE06": 0.63, "DD-PBE0": 0.58, "PBEsol": 0.38}, {"member": "Σ7 (321)[-111] symmetric tilt boundary", "r²SCAN": 1.0, "HSE06": 1.02, "DD-PBE0": 0.91, "PBEsol": 0.61}, {"member": "Σ5 (001) twist boundary", "note": "For H as an interstitial, at the boundary: in PBEsol, its lowest form has a filled level above the crystal's conduction edge, so the defect's own charge there may not be the cell's. For H as an interstitial, at the boundary: in r²SCAN, HSE06, DD-PBE0 and PBEsol, its highest point along [310] has a filled level above the crystal's conduction edge, so the defect's own charge there may not be the cell's. The migration barrier in the easiest direction may be too high, as a route that might be lower wasn't finished.", "r²SCAN": 0.78, "HSE06": 0.77, "DD-PBE0": 0.71, "PBEsol": 0.49}], "agreement": {"margin": 0.05, "all methods": {"on_each_member's_sign": {"agree": 10, "disagree": 0}, "on_each_pair's_order": {"agree": 31, "disagree": 2, "too_close_to_tell": 12}}, "HSE06 against r²SCAN": {"on_each_member's_sign": {"agree": 10, "disagree": 0}, "on_each_pair's_order": {"agree": 39, "disagree": 0, "too_close_to_tell": 6}, "mean_difference": -0.004, "mean_absolute_difference_as_percent_of_the_mean_size": 2.3, "mean_absolute_difference_in_changes_between_members_as_percent_of_their_mean_size": 6.7}, "DD-PBE0 against r²SCAN": {"on_each_member's_sign": {"agree": 10, "disagree": 0}, "on_each_pair's_order": {"agree": 38, "disagree": 0, "too_close_to_tell": 7}, "mean_difference": -0.059, "mean_absolute_difference_as_percent_of_the_mean_size": 9.5, "mean_absolute_difference_in_changes_between_members_as_percent_of_their_mean_size": 14.8}, "PBEsol against r²SCAN": {"on_each_member's_sign": {"agree": 10, "disagree": 0}, "on_each_pair's_order": {"agree": 32, "disagree": 2, "too_close_to_tell": 11}, "mean_difference": -0.212, "mean_absolute_difference_as_percent_of_the_mean_size": 34.4, "mean_absolute_difference_in_changes_between_members_as_percent_of_their_mean_size": 50.2}}}, {"quantity": "segregation energy of the lowest state, in eV (negative where it's bound)", "methods_and_checks": ["r²SCAN forms and saddles in the DFT code, from a learned potential's search, with the other methods as single points on those structures, scaled to their own lattices. They're at 0 K, with one defect in a small periodic cell. Each migration barrier counts from the lowest state in its own cell, so a boundary that binds the mover can have a higher one than the crystal and still carry more. A migration barrier leaves out the cost of forming the defect. A charged cell has no correction for its images. DD-PBE0 is a dielectric-dependent hybrid, whose share of exact exchange, 0.085, is one over r²SCAN's electronic permittivity of the host. Too few measurements could be compared to pass or fail our migration barriers in semiconductors. The mean error of r²SCAN was 1.39 eV for 5 activation energies of guests in polycrystalline Si, two of them of one guest (51% of their size, with 4 of ours too low). A dopant's measured one includes the cost of forming the defect that carries it, which a migration barrier doesn't. Counted instead from the dopant on its site, as we did only afterwards, As's two values are 30 and 33% too low."], "members": [{"member": "Σ3 (111)[1-10] symmetric tilt boundary", "note": "For H as an interstitial, at the boundary: in r²SCAN, HSE06, DD-PBE0 and PBEsol, its lowest form has a filled level above the crystal's conduction edge, so the defect's own charge there may not be the cell's. For H as an interstitial, at the boundary: in DD-PBE0, the program doubts its electronic state at its lowest form. For H as an interstitial, at the boundary: in r²SCAN, HSE06, DD-PBE0 and PBEsol, its highest point along [1-10] has a filled level above the crystal's conduction edge, so the defect's own charge there may not be the cell's. For H as an interstitial, in the perfect crystal: in PBEsol, its lowest form has a filled level above the crystal's conduction edge, so the defect's own charge there may not be the cell's. For H as an interstitial, in the perfect crystal: in r²SCAN and PBEsol, its highest point in any direction has a filled level above the crystal's conduction edge, so the defect's own charge there may not be the cell's.", "r²SCAN": -0.04, "HSE06": -0.02, "DD-PBE0": -0.01, "PBEsol": -0.05}, {"member": "Σ9 (221)[1-10] symmetric tilt boundary", "note": "For H as an interstitial, at the boundary: in r²SCAN, HSE06, DD-PBE0 and PBEsol, its highest point along [1-10] has a filled level above the crystal's conduction edge, so the defect's own charge there may not be the cell's. For H as an interstitial, in the perfect crystal: in PBEsol, its lowest form has a filled level above the crystal's conduction edge, so the defect's own charge there may not be the cell's. For H as an interstitial, in the perfect crystal: in r²SCAN and PBEsol, its highest point in any direction has a filled level above the crystal's conduction edge, so the defect's own charge there may not be the cell's.", "r²SCAN": -0.23, "HSE06": -0.25, "DD-PBE0": -0.21, "PBEsol": -0.19}, {"member": "Σ19 (331)[1-10] symmetric tilt boundary", "note": "For H as an interstitial, at the boundary: in PBEsol, its lowest form has a filled level above the crystal's conduction edge, so the defect's own charge there may not be the cell's. For H as an interstitial, at the boundary: in r²SCAN, HSE06, DD-PBE0 and PBEsol, its highest point along [1-10] has a filled level above the crystal's conduction edge, so the defect's own charge there may not be the cell's. For H as an interstitial, at the boundary: in DD-PBE0, the program doubts its electronic state at its highest point along [1-10]. For H as an interstitial, in the perfect crystal: in PBEsol, its lowest form has a filled level above the crystal's conduction edge, so the defect's own charge there may not be the cell's. For H as an interstitial, in the perfect crystal: in r²SCAN and PBEsol, its highest point in any direction has a filled level above the crystal's conduction edge, so the defect's own charge there may not be the cell's.", "r²SCAN": -0.44, "HSE06": -0.46, "DD-PBE0": -0.42, "PBEsol": -0.32}, {"member": "Σ5 (310)[001] symmetric tilt boundary", "note": "For H as an interstitial, at the boundary: in r²SCAN and PBEsol, its lowest form has a filled level above the crystal's conduction edge, so the defect's own charge there may not be the cell's. For H as an interstitial, at the boundary: in PBEsol, its highest point along [1-30] has a filled level above the crystal's conduction edge, so the defect's own charge there may not be the cell's. For H as an interstitial, in the perfect crystal: in PBEsol, its lowest form has a filled level above the crystal's conduction edge, so the defect's own charge there may not be the cell's. For H as an interstitial, in the perfect crystal: in r²SCAN and PBEsol, its highest point in any direction has a filled level above the crystal's conduction edge, so the defect's own charge there may not be the cell's.", "r²SCAN": -0.49, "HSE06": -0.51, "DD-PBE0": -0.47, "PBEsol": -0.41}, {"member": "Σ5 (210)[001] symmetric tilt boundary", "note": "For H as an interstitial, at the boundary: in PBEsol, its lowest form has a filled level above the crystal's conduction edge, so the defect's own charge there may not be the cell's. For H as an interstitial, in the perfect crystal: in PBEsol, its lowest form has a filled level above the crystal's conduction edge, so the defect's own charge there may not be the cell's. For H as an interstitial, in the perfect crystal: in r²SCAN and PBEsol, its highest point in any direction has a filled level above the crystal's conduction edge, so the defect's own charge there may not be the cell's.", "r²SCAN": -0.41, "HSE06": -0.41, "DD-PBE0": -0.37, "PBEsol": -0.29}, {"member": "Σ3 (112)[1-10] symmetric tilt boundary", "note": "For H as an interstitial, at the boundary: in PBEsol, its highest point along [1-10] has a filled level above the crystal's conduction edge, so the defect's own charge there may not be the cell's. For H as an interstitial, in the perfect crystal: in PBEsol, its lowest form has a filled level above the crystal's conduction edge, so the defect's own charge there may not be the cell's. For H as an interstitial, in the perfect crystal: in r²SCAN and PBEsol, its highest point in any direction has a filled level above the crystal's conduction edge, so the defect's own charge there may not be the cell's.", "r²SCAN": -0.72, "HSE06": -0.73, "DD-PBE0": -0.6, "PBEsol": -0.37}, {"member": "Σ11 (113)[1-10] symmetric tilt boundary", "note": "For H as an interstitial, in the perfect crystal: in PBEsol, its lowest form has a filled level above the crystal's conduction edge, so the defect's own charge there may not be the cell's. For H as an interstitial, in the perfect crystal: in r²SCAN and PBEsol, its highest point in any direction has a filled level above the crystal's conduction edge, so the defect's own charge there may not be the cell's.", "r²SCAN": -0.72, "HSE06": -0.72, "DD-PBE0": -0.6, "PBEsol": -0.37}, {"member": "Σ13 (510)[001] symmetric tilt boundary", "note": "For H as an interstitial, in the perfect crystal: in PBEsol, its lowest form has a filled level above the crystal's conduction edge, so the defect's own charge there may not be the cell's. For H as an interstitial, in the perfect crystal: in r²SCAN and PBEsol, its highest point in any direction has a filled level above the crystal's conduction edge, so the defect's own charge there may not be the cell's.", "r²SCAN": -0.74, "HSE06": -0.77, "DD-PBE0": -0.71, "PBEsol": -0.55}, {"member": "Σ7 (321)[-111] symmetric tilt boundary", "note": "For H as an interstitial, in the perfect crystal: in PBEsol, its lowest form has a filled level above the crystal's conduction edge, so the defect's own charge there may not be the cell's. For H as an interstitial, in the perfect crystal: in r²SCAN and PBEsol, its highest point in any direction has a filled level above the crystal's conduction edge, so the defect's own charge there may not be the cell's.", "r²SCAN": -1.01, "HSE06": -1.06, "DD-PBE0": -0.96, "PBEsol": -0.73}, {"member": "Σ5 (001) twist boundary", "note": "For H as an interstitial, at the boundary: in PBEsol, its lowest form has a filled level above the crystal's conduction edge, so the defect's own charge there may not be the cell's. For H as an interstitial, at the boundary: in r²SCAN, HSE06, DD-PBE0 and PBEsol, its highest point along [310] has a filled level above the crystal's conduction edge, so the defect's own charge there may not be the cell's. For H as an interstitial, in the perfect crystal: in PBEsol, its lowest form has a filled level above the crystal's conduction edge, so the defect's own charge there may not be the cell's. For H as an interstitial, in the perfect crystal: in r²SCAN and PBEsol, its highest point in any direction has a filled level above the crystal's conduction edge, so the defect's own charge there may not be the cell's. The migration barrier in the easiest direction may be too high, as a route that might be lower wasn't finished.", "r²SCAN": -0.7, "HSE06": -0.72, "DD-PBE0": -0.66, "PBEsol": -0.54}], "agreement": {"margin": 0.05, "all methods": {"on_each_member's_sign": {"agree": 9, "disagree": 0, "too_close_to_tell": 1}, "on_each_pair's_order": {"agree": 33, "disagree": 0, "too_close_to_tell": 12}}, "HSE06 against r²SCAN": {"on_each_member's_sign": {"agree": 9, "disagree": 0, "too_close_to_tell": 1}, "on_each_pair's_order": {"agree": 37, "disagree": 0, "too_close_to_tell": 8}, "mean_difference": -0.015, "mean_absolute_difference_as_percent_of_the_mean_size": 3.5, "mean_absolute_difference_in_changes_between_members_as_percent_of_their_mean_size": 6.5}, "DD-PBE0 against r²SCAN": {"on_each_member's_sign": {"agree": 9, "disagree": 0, "too_close_to_tell": 1}, "on_each_pair's_order": {"agree": 37, "disagree": 0, "too_close_to_tell": 8}, "mean_difference": 0.049, "mean_absolute_difference_as_percent_of_the_mean_size": 8.9, "mean_absolute_difference_in_changes_between_members_as_percent_of_their_mean_size": 12.0}, "PBEsol against r²SCAN": {"on_each_member's_sign": {"agree": 9, "disagree": 0, "too_close_to_tell": 1}, "on_each_pair's_order": {"agree": 33, "disagree": 0, "too_close_to_tell": 12}, "mean_difference": 0.168, "mean_absolute_difference_as_percent_of_the_mean_size": 30.9, "mean_absolute_difference_in_changes_between_members_as_percent_of_their_mean_size": 44.7}}}, {"quantity": "migration barrier in the easiest direction less the perfect crystal's, in eV", "methods_and_checks": ["r²SCAN forms and saddles in the DFT code, from a learned potential's search, with the other methods as single points on those structures, scaled to their own lattices. They're at 0 K, with one defect in a small periodic cell. Each migration barrier counts from the lowest state in its own cell, so a boundary that binds the mover can have a higher one than the crystal and still carry more. A migration barrier leaves out the cost of forming the defect. A charged cell has no correction for its images. DD-PBE0 is a dielectric-dependent hybrid, whose share of exact exchange, 0.085, is one over r²SCAN's electronic permittivity of the host. Too few measurements could be compared to pass or fail our migration barriers in semiconductors. The mean error of r²SCAN was 1.39 eV for 5 activation energies of guests in polycrystalline Si, two of them of one guest (51% of their size, with 4 of ours too low). A dopant's measured one includes the cost of forming the defect that carries it, which a migration barrier doesn't. Counted instead from the dopant on its site, as we did only afterwards, As's two values are 30 and 33% too low."], "members": [{"member": "Σ3 (111)[1-10] symmetric tilt boundary", "note": "For H as an interstitial, at the boundary: in r²SCAN, HSE06, DD-PBE0 and PBEsol, its lowest form has a filled level above the crystal's conduction edge, so the defect's own charge there may not be the cell's. For H as an interstitial, at the boundary: in DD-PBE0, the program doubts its electronic state at its lowest form. For H as an interstitial, at the boundary: in r²SCAN, HSE06, DD-PBE0 and PBEsol, its highest point along [1-10] has a filled level above the crystal's conduction edge, so the defect's own charge there may not be the cell's. For H as an interstitial, in the perfect crystal: in PBEsol, its lowest form has a filled level above the crystal's conduction edge, so the defect's own charge there may not be the cell's. For H as an interstitial, in the perfect crystal: in r²SCAN and PBEsol, its highest point in any direction has a filled level above the crystal's conduction edge, so the defect's own charge there may not be the cell's.", "r²SCAN": -0.08, "HSE06": -0.09, "DD-PBE0": -0.11, "PBEsol": -0.04}, {"member": "Σ9 (221)[1-10] symmetric tilt boundary", "note": "For H as an interstitial, at the boundary: in r²SCAN, HSE06, DD-PBE0 and PBEsol, its highest point along [1-10] has a filled level above the crystal's conduction edge, so the defect's own charge there may not be the cell's. For H as an interstitial, in the perfect crystal: in PBEsol, its lowest form has a filled level above the crystal's conduction edge, so the defect's own charge there may not be the cell's. For H as an interstitial, in the perfect crystal: in r²SCAN and PBEsol, its highest point in any direction has a filled level above the crystal's conduction edge, so the defect's own charge there may not be the cell's.", "r²SCAN": -0.05, "HSE06": -0.04, "DD-PBE0": -0.08, "PBEsol": 0.0}, {"member": "Σ19 (331)[1-10] symmetric tilt boundary", "note": "For H as an interstitial, at the boundary: in PBEsol, its lowest form has a filled level above the crystal's conduction edge, so the defect's own charge there may not be the cell's. For H as an interstitial, at the boundary: in r²SCAN, HSE06, DD-PBE0 and PBEsol, its highest point along [1-10] has a filled level above the crystal's conduction edge, so the defect's own charge there may not be the cell's. For H as an interstitial, at the boundary: in DD-PBE0, the program doubts its electronic state at its highest point along [1-10]. For H as an interstitial, in the perfect crystal: in PBEsol, its lowest form has a filled level above the crystal's conduction edge, so the defect's own charge there may not be the cell's. For H as an interstitial, in the perfect crystal: in r²SCAN and PBEsol, its highest point in any direction has a filled level above the crystal's conduction edge, so the defect's own charge there may not be the cell's.", "r²SCAN": 0.13, "HSE06": 0.14, "DD-PBE0": 0.1, "PBEsol": 0.06}, {"member": "Σ5 (310)[001] symmetric tilt boundary", "note": "For H as an interstitial, at the boundary: in r²SCAN and PBEsol, its lowest form has a filled level above the crystal's conduction edge, so the defect's own charge there may not be the cell's. For H as an interstitial, at the boundary: in PBEsol, its highest point along [1-30] has a filled level above the crystal's conduction edge, so the defect's own charge there may not be the cell's. For H as an interstitial, in the perfect crystal: in PBEsol, its lowest form has a filled level above the crystal's conduction edge, so the defect's own charge there may not be the cell's. For H as an interstitial, in the perfect crystal: in r²SCAN and PBEsol, its highest point in any direction has a filled level above the crystal's conduction edge, so the defect's own charge there may not be the cell's.", "r²SCAN": 0.17, "HSE06": 0.15, "DD-PBE0": 0.17, "PBEsol": 0.34}, {"member": "Σ5 (210)[001] symmetric tilt boundary", "note": "For H as an interstitial, at the boundary: in PBEsol, its lowest form has a filled level above the crystal's conduction edge, so the defect's own charge there may not be the cell's. For H as an interstitial, in the perfect crystal: in PBEsol, its lowest form has a filled level above the crystal's conduction edge, so the defect's own charge there may not be the cell's. For H as an interstitial, in the perfect crystal: in r²SCAN and PBEsol, its highest point in any direction has a filled level above the crystal's conduction edge, so the defect's own charge there may not be the cell's.", "r²SCAN": -0.01, "HSE06": -0.05, "DD-PBE0": -0.04, "PBEsol": 0.04}, {"member": "Σ3 (112)[1-10] symmetric tilt boundary", "note": "For H as an interstitial, at the boundary: in PBEsol, its highest point along [1-10] has a filled level above the crystal's conduction edge, so the defect's own charge there may not be the cell's. For H as an interstitial, in the perfect crystal: in PBEsol, its lowest form has a filled level above the crystal's conduction edge, so the defect's own charge there may not be the cell's. For H as an interstitial, in the perfect crystal: in r²SCAN and PBEsol, its highest point in any direction has a filled level above the crystal's conduction edge, so the defect's own charge there may not be the cell's.", "r²SCAN": 0.46, "HSE06": 0.44, "DD-PBE0": 0.36, "PBEsol": 0.29}, {"member": "Σ11 (113)[1-10] symmetric tilt boundary", "note": "For H as an interstitial, in the perfect crystal: in PBEsol, its lowest form has a filled level above the crystal's conduction edge, so the defect's own charge there may not be the cell's. For H as an interstitial, in the perfect crystal: in r²SCAN and PBEsol, its highest point in any direction has a filled level above the crystal's conduction edge, so the defect's own charge there may not be the cell's.", "r²SCAN": 0.44, "HSE06": 0.42, "DD-PBE0": 0.33, "PBEsol": 0.33}, {"member": "Σ13 (510)[001] symmetric tilt boundary", "note": "For H as an interstitial, in the perfect crystal: in PBEsol, its lowest form has a filled level above the crystal's conduction edge, so the defect's own charge there may not be the cell's. For H as an interstitial, in the perfect crystal: in r²SCAN and PBEsol, its highest point in any direction has a filled level above the crystal's conduction edge, so the defect's own charge there may not be the cell's.", "r²SCAN": 0.26, "HSE06": 0.24, "DD-PBE0": 0.2, "PBEsol": 0.15}, {"member": "Σ7 (321)[-111] symmetric tilt boundary", "note": "For H as an interstitial, in the perfect crystal: in PBEsol, its lowest form has a filled level above the crystal's conduction edge, so the defect's own charge there may not be the cell's. For H as an interstitial, in the perfect crystal: in r²SCAN and PBEsol, its highest point in any direction has a filled level above the crystal's conduction edge, so the defect's own charge there may not be the cell's.", "r²SCAN": 0.61, "HSE06": 0.62, "DD-PBE0": 0.52, "PBEsol": 0.39}, {"member": "Σ5 (001) twist boundary", "note": "For H as an interstitial, at the boundary: in PBEsol, its lowest form has a filled level above the crystal's conduction edge, so the defect's own charge there may not be the cell's. For H as an interstitial, at the boundary: in r²SCAN, HSE06, DD-PBE0 and PBEsol, its highest point along [310] has a filled level above the crystal's conduction edge, so the defect's own charge there may not be the cell's. For H as an interstitial, in the perfect crystal: in PBEsol, its lowest form has a filled level above the crystal's conduction edge, so the defect's own charge there may not be the cell's. For H as an interstitial, in the perfect crystal: in r²SCAN and PBEsol, its highest point in any direction has a filled level above the crystal's conduction edge, so the defect's own charge there may not be the cell's. The migration barrier in the easiest direction may be too high, as a route that might be lower wasn't finished.", "r²SCAN": 0.39, "HSE06": 0.37, "DD-PBE0": 0.32, "PBEsol": 0.26}], "agreement": {"margin": 0.05, "all methods": {"on_each_member's_sign": {"agree": 7, "disagree": 0, "too_close_to_tell": 3}, "on_each_pair's_order": {"agree": 32, "disagree": 2, "too_close_to_tell": 11}}, "HSE06 against r²SCAN": {"on_each_member's_sign": {"agree": 8, "disagree": 0, "too_close_to_tell": 2}, "on_each_pair's_order": {"agree": 39, "disagree": 0, "too_close_to_tell": 6}, "mean_difference": -0.012, "mean_absolute_difference_as_percent_of_the_mean_size": 6.9, "mean_absolute_difference_in_changes_between_members_as_percent_of_their_mean_size": 6.5}, "DD-PBE0 against r²SCAN": {"on_each_member's_sign": {"agree": 8, "disagree": 0, "too_close_to_tell": 2}, "on_each_pair's_order": {"agree": 38, "disagree": 0, "too_close_to_tell": 7}, "mean_difference": -0.055, "mean_absolute_difference_as_percent_of_the_mean_size": 21.2, "mean_absolute_difference_in_changes_between_members_as_percent_of_their_mean_size": 15.0}, "PBEsol against r²SCAN": {"on_each_member's_sign": {"agree": 7, "disagree": 0, "too_close_to_tell": 3}, "on_each_pair's_order": {"agree": 33, "disagree": 2, "too_close_to_tell": 10}, "mean_difference": -0.05, "mean_absolute_difference_as_percent_of_the_mean_size": 43.1, "mean_absolute_difference_in_changes_between_members_as_percent_of_their_mean_size": 49.9}}}, {"quantity": "activation energy of that mover's dilute flux in the easiest direction less the perfect crystal's, in eV (with the segregation energy counted)", "methods_and_checks": ["r²SCAN forms and saddles in the DFT code, from a learned potential's search, with the other methods as single points on those structures, scaled to their own lattices. They're at 0 K, with one defect in a small periodic cell. Each migration barrier counts from the lowest state in its own cell, so a boundary that binds the mover can have a higher one than the crystal and still carry more. A migration barrier leaves out the cost of forming the defect. A charged cell has no correction for its images. DD-PBE0 is a dielectric-dependent hybrid, whose share of exact exchange, 0.085, is one over r²SCAN's electronic permittivity of the host. Too few measurements could be compared to pass or fail our migration barriers in semiconductors. The mean error of r²SCAN was 1.39 eV for 5 activation energies of guests in polycrystalline Si, two of them of one guest (51% of their size, with 4 of ours too low). A dopant's measured one includes the cost of forming the defect that carries it, which a migration barrier doesn't. Counted instead from the dopant on its site, as we did only afterwards, As's two values are 30 and 33% too low."], "members": [{"member": "Σ3 (111)[1-10] symmetric tilt boundary", "note": "For H as an interstitial, at the boundary: in r²SCAN, HSE06, DD-PBE0 and PBEsol, its lowest form has a filled level above the crystal's conduction edge, so the defect's own charge there may not be the cell's. For H as an interstitial, at the boundary: in DD-PBE0, the program doubts its electronic state at its lowest form. For H as an interstitial, at the boundary: in r²SCAN, HSE06, DD-PBE0 and PBEsol, its highest point along [1-10] has a filled level above the crystal's conduction edge, so the defect's own charge there may not be the cell's. For H as an interstitial, in the perfect crystal: in PBEsol, its lowest form has a filled level above the crystal's conduction edge, so the defect's own charge there may not be the cell's. For H as an interstitial, in the perfect crystal: in r²SCAN and PBEsol, its highest point in any direction has a filled level above the crystal's conduction edge, so the defect's own charge there may not be the cell's.", "r²SCAN": -0.12, "HSE06": -0.11, "DD-PBE0": -0.12, "PBEsol": -0.09}, {"member": "Σ9 (221)[1-10] symmetric tilt boundary", "note": "For H as an interstitial, at the boundary: in r²SCAN, HSE06, DD-PBE0 and PBEsol, its highest point along [1-10] has a filled level above the crystal's conduction edge, so the defect's own charge there may not be the cell's. For H as an interstitial, in the perfect crystal: in PBEsol, its lowest form has a filled level above the crystal's conduction edge, so the defect's own charge there may not be the cell's. For H as an interstitial, in the perfect crystal: in r²SCAN and PBEsol, its highest point in any direction has a filled level above the crystal's conduction edge, so the defect's own charge there may not be the cell's.", "r²SCAN": -0.27, "HSE06": -0.3, "DD-PBE0": -0.29, "PBEsol": -0.19}, {"member": "Σ19 (331)[1-10] symmetric tilt boundary", "note": "For H as an interstitial, at the boundary: in PBEsol, its lowest form has a filled level above the crystal's conduction edge, so the defect's own charge there may not be the cell's. For H as an interstitial, at the boundary: in r²SCAN, HSE06, DD-PBE0 and PBEsol, its highest point along [1-10] has a filled level above the crystal's conduction edge, so the defect's own charge there may not be the cell's. For H as an interstitial, at the boundary: in DD-PBE0, the program doubts its electronic state at its highest point along [1-10]. For H as an interstitial, in the perfect crystal: in PBEsol, its lowest form has a filled level above the crystal's conduction edge, so the defect's own charge there may not be the cell's. For H as an interstitial, in the perfect crystal: in r²SCAN and PBEsol, its highest point in any direction has a filled level above the crystal's conduction edge, so the defect's own charge there may not be the cell's.", "r²SCAN": -0.31, "HSE06": -0.32, "DD-PBE0": -0.31, "PBEsol": -0.25}, {"member": "Σ5 (310)[001] symmetric tilt boundary", "note": "For H as an interstitial, at the boundary: in r²SCAN and PBEsol, its lowest form has a filled level above the crystal's conduction edge, so the defect's own charge there may not be the cell's. For H as an interstitial, at the boundary: in PBEsol, its highest point along [1-30] has a filled level above the crystal's conduction edge, so the defect's own charge there may not be the cell's. For H as an interstitial, in the perfect crystal: in PBEsol, its lowest form has a filled level above the crystal's conduction edge, so the defect's own charge there may not be the cell's. For H as an interstitial, in the perfect crystal: in r²SCAN and PBEsol, its highest point in any direction has a filled level above the crystal's conduction edge, so the defect's own charge there may not be the cell's.", "r²SCAN": -0.32, "HSE06": -0.36, "DD-PBE0": -0.3, "PBEsol": -0.07}, {"member": "Σ5 (210)[001] symmetric tilt boundary", "note": "For H as an interstitial, at the boundary: in PBEsol, its lowest form has a filled level above the crystal's conduction edge, so the defect's own charge there may not be the cell's. For H as an interstitial, in the perfect crystal: in PBEsol, its lowest form has a filled level above the crystal's conduction edge, so the defect's own charge there may not be the cell's. For H as an interstitial, in the perfect crystal: in r²SCAN and PBEsol, its highest point in any direction has a filled level above the crystal's conduction edge, so the defect's own charge there may not be the cell's.", "r²SCAN": -0.42, "HSE06": -0.46, "DD-PBE0": -0.41, "PBEsol": -0.25}, {"member": "Σ3 (112)[1-10] symmetric tilt boundary", "note": "For H as an interstitial, at the boundary: in PBEsol, its highest point along [1-10] has a filled level above the crystal's conduction edge, so the defect's own charge there may not be the cell's. For H as an interstitial, in the perfect crystal: in PBEsol, its lowest form has a filled level above the crystal's conduction edge, so the defect's own charge there may not be the cell's. For H as an interstitial, in the perfect crystal: in r²SCAN and PBEsol, its highest point in any direction has a filled level above the crystal's conduction edge, so the defect's own charge there may not be the cell's.", "r²SCAN": -0.25, "HSE06": -0.28, "DD-PBE0": -0.24, "PBEsol": -0.08}, {"member": "Σ11 (113)[1-10] symmetric tilt boundary", "note": "For H as an interstitial, in the perfect crystal: in PBEsol, its lowest form has a filled level above the crystal's conduction edge, so the defect's own charge there may not be the cell's. For H as an interstitial, in the perfect crystal: in r²SCAN and PBEsol, its highest point in any direction has a filled level above the crystal's conduction edge, so the defect's own charge there may not be the cell's.", "r²SCAN": -0.27, "HSE06": -0.3, "DD-PBE0": -0.27, "PBEsol": -0.04}, {"member": "Σ13 (510)[001] symmetric tilt boundary", "note": "For H as an interstitial, in the perfect crystal: in PBEsol, its lowest form has a filled level above the crystal's conduction edge, so the defect's own charge there may not be the cell's. For H as an interstitial, in the perfect crystal: in r²SCAN and PBEsol, its highest point in any direction has a filled level above the crystal's conduction edge, so the defect's own charge there may not be the cell's.", "r²SCAN": -0.48, "HSE06": -0.53, "DD-PBE0": -0.51, "PBEsol": -0.4}, {"member": "Σ7 (321)[-111] symmetric tilt boundary", "note": "For H as an interstitial, in the perfect crystal: in PBEsol, its lowest form has a filled level above the crystal's conduction edge, so the defect's own charge there may not be the cell's. For H as an interstitial, in the perfect crystal: in r²SCAN and PBEsol, its highest point in any direction has a filled level above the crystal's conduction edge, so the defect's own charge there may not be the cell's.", "r²SCAN": -0.4, "HSE06": -0.44, "DD-PBE0": -0.44, "PBEsol": -0.34}, {"member": "Σ5 (001) twist boundary", "note": "For H as an interstitial, at the boundary: in PBEsol, its lowest form has a filled level above the crystal's conduction edge, so the defect's own charge there may not be the cell's. For H as an interstitial, at the boundary: in r²SCAN, HSE06, DD-PBE0 and PBEsol, its highest point along [310] has a filled level above the crystal's conduction edge, so the defect's own charge there may not be the cell's. For H as an interstitial, in the perfect crystal: in PBEsol, its lowest form has a filled level above the crystal's conduction edge, so the defect's own charge there may not be the cell's. For H as an interstitial, in the perfect crystal: in r²SCAN and PBEsol, its highest point in any direction has a filled level above the crystal's conduction edge, so the defect's own charge there may not be the cell's. The migration barrier in the easiest direction may be too high, as a route that might be lower wasn't finished.", "r²SCAN": -0.31, "HSE06": -0.35, "DD-PBE0": -0.34, "PBEsol": -0.28}], "agreement": {"margin": 0.05, "all methods": {"on_each_member's_sign": {"agree": 9, "disagree": 0, "too_close_to_tell": 1}, "on_each_pair's_order": {"agree": 25, "disagree": 1, "too_close_to_tell": 19}}, "HSE06 against r²SCAN": {"on_each_member's_sign": {"agree": 10, "disagree": 0}, "on_each_pair's_order": {"agree": 31, "disagree": 0, "too_close_to_tell": 14}, "mean_difference": -0.03, "mean_absolute_difference_as_percent_of_the_mean_size": 10.2, "mean_absolute_difference_in_changes_between_members_as_percent_of_their_mean_size": 16.1}, "DD-PBE0 against r²SCAN": {"on_each_member's_sign": {"agree": 10, "disagree": 0}, "on_each_pair's_order": {"agree": 32, "disagree": 0, "too_close_to_tell": 13}, "mean_difference": -0.008, "mean_absolute_difference_as_percent_of_the_mean_size": 5.1, "mean_absolute_difference_in_changes_between_members_as_percent_of_their_mean_size": 20.7}, "PBEsol against r²SCAN": {"on_each_member's_sign": {"agree": 9, "disagree": 0, "too_close_to_tell": 1}, "on_each_pair's_order": {"agree": 26, "disagree": 0, "too_close_to_tell": 19}, "mean_difference": 0.116, "mean_absolute_difference_as_percent_of_the_mean_size": 36.8, "mean_absolute_difference_in_changes_between_members_as_percent_of_their_mean_size": 81.5}}}]}